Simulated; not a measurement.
{"material": "Fddd TiGe₂(010) on R-3c Ga₂O₃(0001)", "family": "metals on semiconductors and insulators", "design": {"substrate": "Ga2O3 R-3c", "film": "TiGe2", "fit": 1}, "method": "One abrupt interface between two stoichiometric slabs in vacuum, at 0 K, with the film strained to the substrate. Indices are on the axes of each space group's standard setting. Each crystal was relaxed beforehand in r²SCAN+rVV10 in VASP. The learned potential PET-MAD ranked its faces and endings, and with D3 chose the arrangement, and but for magnetic metals and some other magnets set the film's thinning and inner displacements and each slab's far face, which DFT holds as they are. r²SCAN+rVV10 in our DFT code (PAW, 480 eV, dipole correction) relaxed up to 6 Å on each side of the interface, and the same atoms of each slab alone, for up to three pairs of endings. The values are those of the pair with the highest work of separation less the cost of its two cuts, which is the potential's less what the bare slabs gain in DFT. Band edges are those of the unstrained bulk crystals in HSE06, plus any spin–orbit shift from r²SCAN in VASP, lined up by the atoms' potentials in each slab's middle, and followed to the interface along any field there.", "check_against_measurements": {"summary": "The barriers were compared with published measurements on 249 pairs, whatever face was measured and with a pair's two barriers related by its measured gap, and were 0.45 eV off for electrons and 0.53 for holes (root mean square), with the largest misses on wide gaps. Their differences between two substrates under one metal beat predicting none, though for electrons only narrowly without the gaps of over 5 eV, but those between two metals on one substrate didn't: they were 0.44 eV off against 0.38, though 70% of those measured at 0.2 eV or more had the right sign. The works were compared with those of 62 pairs, mostly from liquid drops on ceramics or glass and then raised by 28% (the median by which the solid metals' calculated surface energies exceed their liquids' measured surface tensions), and were 0.76 J/m² too high on average, most of all on nitrides, SiC and diamond, and their differences were worse than predicting none (1.04 against 0.54 J/m²). The dipole is unchecked. Where two metals' barriers were calculated to differ by 0.65 eV or more, the measured difference was typically a third of that, so a ranking of metals is the calculation's, and may not hold in real contacts. The 25 electron barriers that were calculated at 0.6 eV or less, with 1.5 eV or more for holes, were 0.5 eV too low on average. About a fifth of the library was added after this comparison: most of its magnets, ordered alloys and semimetals, every crystal of over 24 atoms, and those with Pr, Nd or a noble gas. Eleven electron barriers with those metals, seven of them Cr's, were then 0.77 eV off, or 0.43 without Cr on BN, which was 2.2 eV too low. Three more were stopped unfinished.", "properties": {"electron barrier": {"bar": "missed, with an error in a change of substrate of 0.63 eV, against a bar of 0.40 and 1.31 for predicting no change", "least_change_taken_as_resolved": "0.65 eV"}, "hole barrier": {"bar": "missed, with an error in a change of substrate of 0.80 eV, against a bar of 0.40 and 1.71 for predicting no change", "least_change_taken_as_resolved": "0.8 eV"}}, "failed": {"a barrier's change between two metals on one substrate": "an error of 0.44 eV, against a bar of 0.40 and 0.38 for predicting no change", "work of separation": "an error in a change of 1.04 J/m², against a bar of 0.45 and 0.54 for predicting no change"}}, "known_limit": "Against measurements of liquid metals on crystals with a gap, this method's works of separation did worse than predicting no change. They are those of ideal, clean faces, and can be many times the measured ones, above all on diamond, SiC and nitrides. Our DFT code often warns that a k-mesh, which is shifted off Γ, lacks the crystal's symmetry. For 107 bulk crystals with that warning, the HSE06 gaps were within 0.1 eV of VASP's. Its effect on the slabs is untested.", "warnings": ["Nothing tests how far the two crystals would react in time, or whether this interface could be grown. Other faces, endings or oxygen contents can give very different values."], "substrate": {"formula": "Ga2O3", "space_group": "R-3c", "lattice_lengths_A": [4.985, 4.985, 13.421], "face": "(0001)", "cells_in_the_ending": 1, "outer_planes_before_relaxing": "Ga, O₃ at 0.8 Å, Ga at 1.6 Å, Ga at 2.2 Å", "on_the_relaxed_bare_face": "each element's outermost atom lies at a depth of 0.0 Å for Ga and 0.1 Å for O", "hse06_gap_eV": 4.63, "r2scan_rvv10_gap_without_spin_orbit_coupling_eV": 3.53, "spin_orbit_coupling_included": true, "bare_ionisation_energy_eV": 7.95, "bare_electron_affinity_eV": 3.31}, "film": {"formula": "TiGe2", "space_group": "Fddd", "lattice_lengths_A": [5.016, 8.589, 8.74], "face": "(010)", "cells_in_the_ending": 1, "outer_planes_before_relaxing": "Ge, Ti at 0.7 Å, Ge at 1.4 Å, Ge at 2.1 Å", "on_the_relaxed_bare_face": "each element's outermost atom lies at a depth of 0.0 Å for Ge and 0.8 Å for Ti", "note": "The lattice lengths are the unstrained crystal's, and the bare levels the strained film's.", "bare_work_function_eV": 4.68}, "fit": "1 cell of TiGe₂(010) on 1 of Ga₂O₃(0001), with [10-1] along [1-210], in 21.5 Å² and 58 atoms; the film is strained by −0.6% and −1.2% in the plane and +0.7% along its normal", "values": {"electron_barrier_eV": 0.99, "hole_barrier_eV": 3.65, "work_of_separation_J_per_m2": 1.11, "shortest_distance_across_A": 2.2, "interface_dipole_eV": 0.37}, "standard_errors": {}, "definitions": {"electron_barrier_eV": "The substrate's conduction edge less the Fermi level.", "hole_barrier_eV": "The Fermi level less the substrate's valence edge.", "work_of_separation_J_per_m2": "The energy to part the interface into two relaxed slabs, with the film still strained.", "shortest_distance_across_A": "The shortest distance between an atom of the substrate and one of the film.", "interface_dipole_eV": "How far joining raises the film's levels against the substrate's, from where a common vacuum level puts them."}, "search": ["the learned potential PET-MAD, with D3's dispersion, relaxed 32 placings, and has a work of separation of 1.38 J/m² for this one", "Ga₂O₃ ends, before relaxing and in one cell of its face, in Ga, O₃ at 0.8 Å, Ga at 1.6 Å, Ga at 2.2 Å", "TiGe₂ ends, before relaxing and in one cell of its face, in Ge, Ti at 0.7 Å, Ge at 1.4 Å, Ge at 2.1 Å"], "other_endings": [], "bonding": "shortest distance across 2.20 Å (Ge–O, the film's atom first); contacts within 1.17 times their covalent radii and 0.7 Å of both atoms' shortest: Ti–O 4.6 per nm² at 2.36 Å, Ge–Ga 9.3 per nm² at 2.67–2.77 Å, Ti–Ga 4.6 per nm² at 2.78 Å", "structure": {"cell_A": [[4.985, 0.0, 0.0], [-2.493, 4.318, 0.0], [0.0, 0.0, 43.2]], "symbols": "Ga O O O Ga Ga O O O Ga Ga O O O Ga Ga O O O Ga Ga O O O Ga Ga O O O Ga Ga O O O Ga Ga O O O Ga Ge Ti Ge Ge Ti Ge Ge Ti Ge Ge Ti Ge Ge Ti Ge Ge Ti Ge", "substrate_atoms": 40, "positions_from_the_learned_potential_A": [[-0.0, 2.88, 6.8], [1.77, 2.94, 6.93], [1.55, 0.06, 6.93], [4.15, 1.32, 6.93], [2.49, 1.44, 7.82], [4.98, 0.0, 8.17], [3.26, 2.78, 9.17], [0.95, 1.43, 9.17], [3.27, 0.11, 9.17], [-0.0, 2.88, 10.03], [2.49, 1.44, 10.59], [-0.76, 1.57, 11.42], [1.51, 2.88, 11.42], [-0.76, 4.19, 11.42], [2.49, 4.32, 12.24], [-0.0, 2.88, 12.83], [0.76, 1.31, 13.66], [0.98, 4.32, 13.66], [3.25, 3.01, 13.66], [2.49, 1.44, 14.48], [2.49, 4.32, 15.07], [1.74, 0.13, 15.89], [4.01, 1.44, 15.89], [1.74, 2.75, 15.89], [-0.0, 2.88, 16.72], [2.49, 1.44, 17.31], [0.75, 4.19, 18.17], [-1.51, 2.88, 18.15], [0.76, 1.57, 18.16], [0.01, 0.0, 18.92], [-0.0, 2.88, 19.54], [1.73, 2.97, 20.4], [-0.99, 4.32, 20.4], [4.2, 1.34, 20.41], [2.48, 1.43, 21.3], [2.46, 4.31, 21.7], [3.16, 2.86, 22.77], [0.89, 1.41, 22.63], [3.27, 0.14, 22.56], [-0.01, 2.93, 23.21], [2.93, 3.01, 36.4], [1.68, 0.85, 35.67], [4.17, 0.85, 35.17], [0.43, 3.01, 34.53], [2.92, 3.01, 33.61], [1.67, 0.85, 32.93], [4.16, 0.85, 32.27], [0.43, 3.01, 31.54], [2.92, 3.01, 30.82], [1.67, 0.86, 30.08], [4.17, 0.85, 29.31], [0.43, 3.01, 28.68], [2.92, 3.01, 27.95], [1.66, 0.85, 27.32], [4.17, 0.85, 26.31], [0.45, 2.99, 25.84], [2.96, 3.04, 25.08], [1.72, 0.91, 24.48]], "relaxed_positions_A": [[-0.0, 2.88, 6.8], [1.77, 2.94, 6.93], [1.55, 0.06, 6.93], [4.15, 1.32, 6.93], [2.49, 1.44, 7.82], [4.98, 0.0, 8.17], [3.26, 2.78, 9.17], [0.95, 1.43, 9.17], [3.27, 0.11, 9.17], [-0.0, 2.88, 10.03], [2.49, 1.44, 10.59], [-0.76, 1.57, 11.42], [1.51, 2.88, 11.42], [-0.76, 4.19, 11.42], [2.49, 4.32, 12.24], [0.0, 2.88, 12.83], [0.76, 1.31, 13.66], [0.98, 4.32, 13.66], [3.25, 3.01, 13.66], [2.49, 1.44, 14.48], [2.49, 4.32, 15.07], [1.74, 0.13, 15.89], [4.01, 1.44, 15.89], [1.74, 2.75, 15.89], [0.0, 2.88, 16.72], [2.49, 1.44, 17.31], [0.76, 4.19, 18.13], [-1.51, 2.88, 18.12], [0.76, 1.57, 18.12], [0.0, -0.0, 18.92], [0.0, 2.88, 19.54], [1.76, 2.97, 20.35], [-0.99, 4.31, 20.36], [4.19, 1.34, 20.36], [2.48, 1.43, 21.31], [2.46, 4.3, 21.68], [3.16, 2.84, 22.74], [0.88, 1.42, 22.56], [3.27, 0.11, 22.5], [-0.0, 2.93, 23.2], [2.9, 2.92, 36.46], [1.65, 0.76, 35.72], [4.14, 0.76, 35.23], [0.4, 2.92, 34.59], [2.89, 2.92, 33.66], [1.64, 0.76, 32.99], [4.13, 0.77, 32.33], [0.4, 2.92, 31.6], [2.89, 2.92, 30.88], [1.64, 0.77, 30.14], [4.14, 0.76, 29.31], [0.39, 2.92, 28.73], [2.88, 2.92, 27.99], [1.63, 0.76, 27.38], [4.13, 0.79, 26.34], [0.41, 2.94, 25.83], [2.93, 2.98, 25.08], [1.64, 0.87, 24.55]], "largest_force_eV_per_A": 0.16}, "run_times": ["structure search with the learned potential PET-MAD and D3 (58 atoms): 232 s on 16 vCPUs (AMD EPYC).", "r²SCAN+rVV10 potentials and edges of a bulk crystal in our DFT code (10 atoms): 5 s on 16 vCPUs (AMD EPYC).", "HSE06 band edges of a bulk crystal in our DFT code (10 atoms): 7 s on 16 vCPUs (AMD EPYC).", "r²SCAN+rVV10 relaxation of a slab in our DFT code, 3 runs (18 to 58 atoms): 34 to 187 s each on 16 vCPUs (AMD EPYC, Intel Xeon).", "r²SCAN+rVV10 single point of a slab in our DFT code, 3 runs (18 to 58 atoms): 13 to 96 s each on 16 vCPUs (AMD EPYC)."]}